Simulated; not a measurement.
{"reaction": "OsO4 + SiH2Cl2 → OsO3(SiH2ClO)Cl", "what": "Addition in the gas: the Si–Cl bond of SiH2Cl2 adds across Os=O, with Cl going to Os.", "about": "One reaction of two uncharged molecules in the gas. The first is a precursor for atomic layer or chemical vapour deposition, a fragment of one or the product of its earlier exchanges, and the other a co-reactant, etchant, by-product or radical that it may meet. Such reactions run where doses overlap, and are only analogues of those on a surface. The reaction was listed by rule, so the same pair may react faster in another way, and its molecules may never have been made. Each is taken as a monomer, though some, such as BH3 and many of Al's, dimerise. Formulas show which atoms are joined, and no multiple bonds.", "method": {"program": "PySCF 2.15.1, in Gaussian basis sets with density fitting. Elements beyond Kr have scalar-relativistic core potentials, and lighter ones no relativity.", "search": "The learned potential OrbMol-v2 searched each molecule's shapes, conformers and spins. It sought the path from random guesses with the bonds half made, and by drawing the free molecules together, and followed each saddle down on both sides. Isomers of one complex are taken to interconvert freely.", "structures": "The lowest few forms of each molecule and the lowest path's saddles were relaxed in ωB97X-D3(BJ), in def2-TZVP with def2-SVP on C and H. So were that path's intermediates, and the reactants' complex and the deepest one where the potential binds them by over 34 kJ/mol, in one whole spin. That functional also gave the harmonic vibrations (by finite differences), the dipoles, the Mayer bond orders and the Hirshfeld charges, whose free atoms are spherical, spin-restricted Hartree–Fock ones.", "energies": "Single points on those structures in def2-TZVPD, with no counterpoise correction. ωB97M-V is the main method, and each molecule has the spin that is lowest in it. Open shells are unrestricted, and so is a singlet saddle, pair's complex or molecule with a partly filled d shell, where ωB97X-D3(BJ) finds that lower. Those states were tested for stability only in that functional, from which the others start. The d⁰ molecules of Cr, Ru and Os were tested too, unless a doubt says otherwise, but are taken as open shells only where all four functionals prefer that by 8 kJ/mol or more, since exact exchange favours it. Other singlet molecules are restricted and untested. r²SCAN has no exact exchange, and usually puts barriers too low. Spin–orbit coupling is left out, but for the levels of free O, OH and halogen atoms, which are from separate first-order PBE0 runs in our DFT code.", "CCSD(T)": "On restricted Hartree–Fock orbitals with a frozen core, in def2-TZVPP, plus MP2's change on going to def2-QZVPP. It isn't extrapolated to a complete basis. Transition metals' outer s and p shells, and the d shells of Ga to Br and In to I, are correlated in these valence bases with no counterpoise correction, which overbinds their saddles and complexes (by up to 26 kJ/mol, or 39%, in a few tests in MP2).", "thermal_terms": "Ideal gases at 1 bar, of rigid rotors with unscaled harmonic vibrations, each in one conformer. The entropy of modes under about 100 cm⁻¹ is damped by Grimme's formula. All the methods share these terms.", "rates": "Transition-state theory from the free reactants over each saddle, with Eckart's tunnelling. That is in series with their meeting, as hard spheres 5 Å across, and with the products' parting, by detailed balance with such a meeting (or for a single product, with its falling apart at kT/h). They're forward rates, in the limit of high pressure, with any complex in a steady state. An error of 10 kJ/mol changes one eightfold at 300 °C. The shared entropies' error can be tenfold too, and isn't in the spread."}, "known_errors": ["Against measurements on small molecules, ωB97M-V missed three of our five marks. Its reaction enthalpies are off by 7 kJ/mol on average (8%) in 27 cases with no transition metal, which passed, and by 20 (24%) in 14 with one, which missed. Its 16 rates of abstraction are off threefold on average, which passed. Its 12 other rates are off twentyfold, and their changes between like cases by 106%, which missed. The worst are its only two of transition metals: Ti(NMe2)4 with NH3 is ten million times too slow, for no known reason, and Fe(CO)4 with H2, which changes spin, 20,000 times too fast. Its 20 activation energies are off by 7 kJ/mol (42%), which missed. In that order CCSD(T), which lacks that Ti case, is off by 6%, 16%, elevenfold, eightfold and 21%. Four more cases have no calculated rate. Nearly all the rates are of silanes and germanes, and none is of Mo, W, Ru, Rh or Ir, nor of an exchange between centres, a silylation, an addition to an oxo or a transfer of O.", "In 47 random cases with a rate, most of them small, a separate search from other random starts gave one over ten times higher in 1 (2%), by 300,000 times, and over ten times lower in 2.", "DFT refines only the potential's lowest saddle for a stage, unless that fails. "], "molecules": {"OsO4": {"spin": "singlet", "charges_e": ["Os +0.97"], "dipole_D": 0.0, "symmetry_number": 12}, "SiH2Cl2": {"spin": "singlet", "reacting_bonds": ["Si–Cl 2.04 Å, order 1.18"], "charges_e": ["Si +0.35"], "dipole_D": 1.23, "symmetry_number": 2}, "OsO3(SiH2ClO)Cl": {"spin": "singlet", "reacting_bonds": ["Os–Cl 2.34 Å, order 0.87", "Si–O 1.65 Å, order 1.02"], "charges_e": ["Os +0.92", "Si +0.37"], "dipole_D": 0.89, "symmetry_number": 1}}, "the_parted_bond_in_the_product": "Si–Cl 3.02 Å, order 0.08", "reaction_enthalpy_at_298_K_kJ_mol": {"ωB97M-V": 62.0, "PW6B95-D3(BJ)": 53.2, "PBE0-D3(BJ)": 57.0, "r²SCAN-D4": 49.2, "CCSD(T)": 56.2, "range": "12.8 kJ/mol, 23% of their mean size", "signs": "agree"}, "of_which_zero_point_kJ_mol": 5.1, "reaction_entropy_at_298_K_J_mol_K": -148.8, "ωB97M-V_reaction_free_energy_at_1_bar_kJ_mol": {"100 °C": 118.5, "200 °C": 134.6, "300 °C": 150.8, "400 °C": 166.9}, "paths": [{"whole_spin": "singlet", "tries": 216, "path": "The lowest found. A lower one may exist.", "stages": [{"saddle_between": "the reactants' complex and the product, by descents in DFT", "imaginary_mode_cm-1": "150i", "enthalpy_over_the_free_reactants_at_298_K_kJ_mol": {"ωB97M-V": 107.6, "PW6B95-D3(BJ)": 99.5, "PBE0-D3(BJ)": 101.6, "r²SCAN-D4": 95.6, "CCSD(T)": 106.0, "range": "12.0 kJ/mol, 12% of their mean size", "signs": "agree"}, "of_which_zero_point_kJ_mol": 3.8, "entropy_at_298_K_J_mol_K": -158.2, "parting": ["Si–Cl 2.29 Å, order 0.73"], "forming": ["Os–Cl 2.67 Å, order 0.38", "Si–O 1.89 Å, order 0.60"], "charge_on_the_first_reactants_atoms_e": 0.13, "structure_Å": "Os 0.00 0.00 0.00; O -0.10 1.25 -1.11; O -0.59 0.44 1.50; O -0.40 -1.62 -0.58; O 1.65 -0.19 0.25; Cl -1.33 -4.12 -1.03; Si -2.00 -2.18 -1.41; H -3.43 -2.51 -1.34; H -1.59 -1.76 -2.77; Cl -2.61 -0.16 -0.53"}]}], "rates": {"°C": [100, 200, 300, 400], "log10_rate_constant_cm3_per_molecule_and_s": {"ωB97M-V": [-29.8, -26.5, -24.3, -22.7], "PW6B95-D3(BJ)": [-28.7, -25.6, -23.5, -22.1], "PBE0-D3(BJ)": [-28.9, -25.8, -23.7, -22.2], "r²SCAN-D4": [-28.1, -25.1, -23.2, -21.8], "CCSD(T)": [-29.6, -26.3, -24.1, -22.6], "range": [1.7, 1.4, 1.1, 0.9]}, "ωB97M-V_log10_chance_per_collision": [-20.2, -16.9, -14.8, -13.2], "ωB97M-V_limited_at_300_°C_by": "a saddle", "ωB97M-V_tunnelling_factor_at_the_highest_saddle": [1.0, 1.0, 1.0, 1.0]}, "doubts": ["A single product has to lose its energy in collisions, so at a reactor's low pressure the rate can be far lower, or the product may fall apart in another way."], "run_times": ["search over shapes, conformers and spins, with the learned potential OrbMol-v2, 3 runs (5 to 10 atoms): 13 to 46 s each on 4 vCPUs (AMD EPYC, Intel Xeon).", "ωB97X-D3(BJ) relaxations and vibrations, and single points in four functionals, in PySCF, 4 runs (5 to 10 atoms): 267 to 2,646 s each on 8 vCPUs (AMD EPYC, Intel Xeon).", "ωB97X-D3(BJ) relaxations and vibrations, and single points in four functionals, in PySCF (5 atoms): 66 s on 4 vCPUs (AMD EPYC).", "search for a reaction's path, with the learned potential OrbMol-v2, 2 runs (10 atoms): 191 to 543 s each on 16 vCPUs (AMD EPYC).", "ωB97X-D3(BJ) saddle search and vibrations, and single points in four functionals, in PySCF (10 atoms): 2,712 s on 8 vCPUs (Intel Xeon).", "CCSD(T) in a triple-zeta basis, and MP2 in that and a quadruple-zeta one, in PySCF, 2 runs (10 atoms): 2,581 to 2,929 s each on 16 vCPUs (AMD EPYC, Intel Xeon).", "CCSD(T) in a triple-zeta basis, and MP2 in that and a quadruple-zeta one, in PySCF (5 atoms): 226 s on 8 vCPUs (Intel Xeon).", "CCSD(T) in a triple-zeta basis, and MP2 in that and a quadruple-zeta one, in PySCF (5 atoms): 63 s on 4 vCPUs (AMD EPYC)."]}